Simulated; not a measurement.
{"series": "Thermal ALD on C54-TiSi₂(111) from Ti(N(CH3)2)4", "what_changes": "the co-reactant", "about": "These values are gathered from the members' own records, and the series may have further members that aren't given here. A pair of members is compared in the methods that have both. The methods disagree on it if two put it in opposite orders, each by more than any stated margin, and it's otherwise too close to tell if one is within that margin. Signs are counted likewise. A percentage is null where the mean size is within the margin. Agreement between methods doesn't show that they're right.", "quantities": [{"quantity": "the width of the film's window of self-limited growth up to 400 °C, in K (25 for each temperature in it)", "methods_and_checks": ["Our own mean-field simulations of thermal ALD on one face of the film, every 25 °C from 50 to 650 °C, with rate constants from plane-wave DFT: rev-vdW-DF2's structures and vibrations, and each functional's single points. Doses are 10 Pa of the precursor for 2 s and 100 Pa of each co-reactant for 10 s. optB88-vdW is close kin to rev-vdW-DF2, and RPBE has no dispersion, which can give a molecule a false barrier to landing. The model has only the film's own surface and buries free carbon only where a quantity says so, so it can miss the decomposition that ends a real window. It assumes that by-products never return, so that an uphill cycle can run, that a dose of Si or B limits itself, and that just one layer of a compound film can react in a cycle, and mixes freely. It also assumes that H and a co-reactant's own species don't crowd the precursor's, though in DFT's layers they do. Many windows rest on that, so a note gives rev-vdW-DF2's value with shared crowding where it differs. Each cycle has its own list of steps, whose choice can change a carbon-bearing precursor's growth hundreds of times, and decide whether there is any. A full layer can jam, since a step's products need their whole size in it, which can give a false lack of growth. Growth can be very sensitive to those sizes: making one residue 7% smaller cut one cycle's a hundredfold, and giving fragments that differ only in H their own sizes, in place of one, moved some onsets by over 200 K, in several functionals alike. Growth counts as the film's where it's near its composition, the precursor doesn't go on depositing with its residues, and no one foreign solid stays favoured, with over one atom a nm² of its foreign elements on the face, through all the doses (in unlimited growth, the precursor's) of the last cycle, or of most of the last ones where they swing. One usually is after some dose, so a real film may be impure. Growth doesn't count as self-limited where a longer dose of the precursor, or of a co-reactant with Al or Zn, was found to raise the deposit steeply, to several layers. All four functionals put every checked deposition from a halide, a carbonyl or RuO4 too far uphill, by about half of its enthalpy's mean size, so a lack of growth, or etching, may be false even where they agree. This model missed our pass mark against published processes (70% of each outcome right, and temperatures within 50 K, better than guessing their median and 75% in order). So did an earlier version, whose cases guided its changes. It ran at its own doses, on flat faces, and is fitted to no case, but wasn't built blind to any. Growth counted, self-limited or not, at any temperature that the paper tried, unless one foreign solid stayed favoured. The figures are rev-vdW-DF2's. Its new cases are too few for a pass. Of 6 processes that grew the metal, it grew it in 3, but all of those are just old cases with one more dose. In 6 that grew an oxide or a nitride, it grew no metal, but nothing else either. For 7 precursors, its temperatures of decomposition were a mean 219 K from the published ones (42% of the absolute temperature; +162 K with its sign), or 120 K (23%; +40 K) if their carbon can become graphite, against 85 K for guessing their median. Many of the published ones are only upper bounds, and one is disputed. On the old cases, which are no test of the changes, it grew the metal in 19 of the 24 that did (RPBE in 4, and rev-vdW-DF2 in 2 if every adsorbate crowds every other), and wrongly in 3 of the 11 that didn't. It was off by 78 K (16%; +58 K) in 18 lowest reported temperatures of growth, against 47 K for guessing, and by 267 K (50%; +255 K) in 8 of decomposition, or 126 K (24%; +37 K) with graphite, against 86 K. Temperatures outside 50 to 650 °C count as those ends, and without graphite 9 of the 15 precursors didn't decompose below 650 °C. Most of the processes that grew the metal burn the ligands of Ru, Rh or Ir, and none confirms the model's growth from a chloride, or of a silicide or an aluminide. The model also missed our pass mark on published processes for Co, Cu, Ni, Pt, W and four nitrides, with no silicide or aluminide among them. They were listed beforehand, but the model was then changed after runs on closely related cycles, and a few weren't calculated. In rev-vdW-DF2 it grew the metal in 13 of 15 that did (7 if every adsorbate crowds every other, and 4 in RPBE), though two of those were only a Cu precursor's own decomposition. The count stayed at 13 until more of nitrogen's steps were added, which made it 14, but that came after these results had been seen, so the gain is no test. It grew the metal in just 2 of 12 more that had been set aside as poorer tests. It grew a conducting nitride in 2 of 10 that did, and only from 450 °C. Of 28 that gave an oxide, another nitride or nothing, it wrongly grew the conductor in 11 (4 with that crowding), and nothing in 14. With O₂ or O₃ as the only co-reactant, all 12 processes of Co, Cu, Ni and W really gave oxides, but it gave the metal in 7. It was off by a mean 122 K (23% of the absolute temperature; +89 K with its sign) in 11 lowest reported temperatures of growth, most of all on the nitrides, against 79 K for guessing their median. In 11 temperatures of decomposition, many only bounds and none on Cu or Ni, it was off by 264 K (51%; +264 K), or 135 K (26%; +84 K) with graphite, against 66 K. Those figures count as 650 °C the 2 that didn't grow below that, and the 7 that didn't decompose (1 with graphite)."], "members": [{"member": "Si2Cl6 and then H2", "note": "Any metal from the precursor by itself grows at this compound face's rates, though it would soon cover the face, so such growth may be false. The precursor's carbon has no sink in the model's main runs, so any that stays shuts the face, and limits the growth by assumption. A lack of deposition by the precursor alone, or a window's upper end, is therefore no sign that it's stable. In the other limit, if its carbon can also become graphite with no barrier, which may be too easy, the precursor alone first goes on depositing at 150 °C in rev-vdW-DF2. Only bare C atoms and chains become graphite, so any other fragments can jam the face, and delay that by over 100 K. Near or below the simulated amounts of N* and Si*, DFT's layers rebuild the face or react, so their saturation is unsure, and a real face may go on reacting.", "rev-vdW-DF2": 0.0, "r²SCAN+rVV10": 0.0, "optB88-vdW": 0.0, "RPBE": 0.0}, {"member": "Si2H6", "note": "Any metal from the precursor by itself grows at this compound face's rates, though it would soon cover the face, so such growth may be false. The precursor's carbon has no sink in the model's main runs, so any that stays shuts the face, and limits the growth by assumption. A lack of deposition by the precursor alone, or a window's upper end, is therefore no sign that it's stable. In the other limit, if its carbon can also become graphite with no barrier, which may be too easy, the precursor alone first goes on depositing at 150 °C in rev-vdW-DF2. Only bare C atoms and chains become graphite, so any other fragments can jam the face, and delay that by over 100 K. Near or below the simulated amounts of C* and Si*, DFT's layers rebuild the face or react, so their saturation is unsure, and a real face may go on reacting.", "rev-vdW-DF2": 0.0, "r²SCAN+rVV10": 0.0, "optB88-vdW": 0.0, "RPBE": 0.0}, {"member": "Si3H8", "note": "Any metal from the precursor by itself grows at this compound face's rates, though it would soon cover the face, so such growth may be false. The precursor's carbon has no sink in the model's main runs, so any that stays shuts the face, and limits the growth by assumption. A lack of deposition by the precursor alone, or a window's upper end, is therefore no sign that it's stable. In the other limit, if its carbon can also become graphite with no barrier, which may be too easy, the precursor alone first goes on depositing at 150 °C in rev-vdW-DF2. Only bare C atoms and chains become graphite, so any other fragments can jam the face, and delay that by over 100 K. Near or below the simulated amounts of C* and Si*, DFT's layers rebuild the face or react, so their saturation is unsure, and a real face may go on reacting.", "rev-vdW-DF2": 0.0, "r²SCAN+rVV10": 0.0, "optB88-vdW": 0.0, "RPBE": 0.0}, {"member": "SiCl4 and then H2", "note": "Any metal from the precursor by itself grows at this compound face's rates, though it would soon cover the face, so such growth may be false. The precursor's carbon has no sink in the model's main runs, so any that stays shuts the face, and limits the growth by assumption. A lack of deposition by the precursor alone, or a window's upper end, is therefore no sign that it's stable. In the other limit, if its carbon can also become graphite with no barrier, which may be too easy, the precursor alone first goes on depositing at 150 °C in rev-vdW-DF2. Only bare C atoms and chains become graphite, so any other fragments can jam the face, and delay that by over 100 K. Near or below the simulated amounts of N* and Si*, DFT's layers rebuild the face or react, so their saturation is unsure, and a real face may go on reacting.", "rev-vdW-DF2": 0.0, "r²SCAN+rVV10": 0.0, "optB88-vdW": 0.0, "RPBE": 0.0}, {"member": "SiH2Cl2", "note": "Any metal from the precursor by itself grows at this compound face's rates, though it would soon cover the face, so such growth may be false. The precursor's carbon has no sink in the model's main runs, so any that stays shuts the face, and limits the growth by assumption. A lack of deposition by the precursor alone, or a window's upper end, is therefore no sign that it's stable. In the other limit, if its carbon can also become graphite with no barrier, which may be too easy, the precursor alone first goes on depositing at 150 °C in rev-vdW-DF2. Only bare C atoms and chains become graphite, so any other fragments can jam the face, and delay that by over 100 K. Near or below the simulated amounts of C* and Si*, DFT's layers rebuild the face or react, so their saturation is unsure, and a real face may go on reacting.", "rev-vdW-DF2": 0.0, "r²SCAN+rVV10": 0.0, "optB88-vdW": 0.0, "RPBE": 0.0}, {"member": "SiH2I2", "note": "Any metal from the precursor by itself grows at this compound face's rates, though it would soon cover the face, so such growth may be false. The precursor's carbon has no sink in the model's main runs, so any that stays shuts the face, and limits the growth by assumption. A lack of deposition by the precursor alone, or a window's upper end, is therefore no sign that it's stable. In the other limit, if its carbon can also become graphite with no barrier, which may be too easy, the precursor alone first goes on depositing at 150 °C in rev-vdW-DF2. Only bare C atoms and chains become graphite, so any other fragments can jam the face, and delay that by over 100 K. Near or below the simulated amounts of C* and Si*, DFT's layers rebuild the face or react, so their saturation is unsure, and a real face may go on reacting.", "rev-vdW-DF2": 0.0, "r²SCAN+rVV10": 0.0, "optB88-vdW": 0.0, "RPBE": 0.0}, {"member": "SiH3CH3", "note": "Any metal from the precursor by itself grows at this compound face's rates, though it would soon cover the face, so such growth may be false. The precursor's carbon has no sink in the model's main runs, so any that stays shuts the face, and limits the growth by assumption. A lack of deposition by the precursor alone, or a window's upper end, is therefore no sign that it's stable. In the other limit, if its carbon can also become graphite with no barrier, which may be too easy, the precursor alone first goes on depositing at 150 °C in rev-vdW-DF2. Only bare C atoms and chains become graphite, so any other fragments can jam the face, and delay that by over 100 K. Near or below the simulated amounts of Si*, DFT's layers rebuild the face or react, so their saturation is unsure, and a real face may go on reacting.", "rev-vdW-DF2": 0.0, "r²SCAN+rVV10": 0.0, "optB88-vdW": 0.0, "RPBE": 0.0}, {"member": "SiH3Cl", "note": "Any metal from the precursor by itself grows at this compound face's rates, though it would soon cover the face, so such growth may be false. The precursor's carbon has no sink in the model's main runs, so any that stays shuts the face, and limits the growth by assumption. A lack of deposition by the precursor alone, or a window's upper end, is therefore no sign that it's stable. In the other limit, if its carbon can also become graphite with no barrier, which may be too easy, the precursor alone first goes on depositing at 150 °C in rev-vdW-DF2. Only bare C atoms and chains become graphite, so any other fragments can jam the face, and delay that by over 100 K. Near or below the simulated amounts of C* and Si*, DFT's layers rebuild the face or react, so their saturation is unsure, and a real face may go on reacting.", "rev-vdW-DF2": 0.0, "r²SCAN+rVV10": 0.0, "optB88-vdW": 0.0, "RPBE": 0.0}, {"member": "SiH3N(CH3)2", "note": "Any metal from the precursor by itself grows at this compound face's rates, though it would soon cover the face, so such growth may be false. The precursor's carbon has no sink in the model's main runs, so any that stays shuts the face, and limits the growth by assumption. A lack of deposition by the precursor alone, or a window's upper end, is therefore no sign that it's stable. In the other limit, if its carbon can also become graphite with no barrier, which may be too easy, the precursor alone first goes on depositing at 150 °C in rev-vdW-DF2. Only bare C atoms and chains become graphite, so any other fragments can jam the face, and delay that by over 100 K. Near or below the simulated amounts of C* and Si*, DFT's layers rebuild the face or react, so their saturation is unsure, and a real face may go on reacting.", "rev-vdW-DF2": 0.0, "r²SCAN+rVV10": 0.0, "optB88-vdW": 0.0, "RPBE": 0.0}, {"member": "SiH4", "note": "Any metal from the precursor by itself grows at this compound face's rates, though it would soon cover the face, so such growth may be false. The precursor's carbon has no sink in the model's main runs, so any that stays shuts the face, and limits the growth by assumption. A lack of deposition by the precursor alone, or a window's upper end, is therefore no sign that it's stable. In the other limit, if its carbon can also become graphite with no barrier, which may be too easy, the precursor alone first goes on depositing at 150 °C in rev-vdW-DF2. Only bare C atoms and chains become graphite, so any other fragments can jam the face, and delay that by over 100 K. Near or below the simulated amounts of C* and Si*, DFT's layers rebuild the face or react, so their saturation is unsure, and a real face may go on reacting.", "rev-vdW-DF2": 0.0, "r²SCAN+rVV10": 0.0, "optB88-vdW": 0.0, "RPBE": 0.0}, {"member": "SiH4 and then H2", "note": "Any metal from the precursor by itself grows at this compound face's rates, though it would soon cover the face, so such growth may be false. The precursor's carbon has no sink in the model's main runs, so any that stays shuts the face, and limits the growth by assumption. A lack of deposition by the precursor alone, or a window's upper end, is therefore no sign that it's stable. In the other limit, if its carbon can also become graphite with no barrier, which may be too easy, the precursor alone first goes on depositing at 150 °C in rev-vdW-DF2. Only bare C atoms and chains become graphite, so any other fragments can jam the face, and delay that by over 100 K. Near or below the simulated amounts of N* and Si*, DFT's layers rebuild the face or react, so their saturation is unsure, and a real face may go on reacting.", "rev-vdW-DF2": 0.0, "r²SCAN+rVV10": 0.0, "optB88-vdW": 0.0, "RPBE": 0.0}, {"member": "SiHCl3 and then H2", "note": "Any metal from the precursor by itself grows at this compound face's rates, though it would soon cover the face, so such growth may be false. The precursor's carbon has no sink in the model's main runs, so any that stays shuts the face, and limits the growth by assumption. A lack of deposition by the precursor alone, or a window's upper end, is therefore no sign that it's stable. In the other limit, if its carbon can also become graphite with no barrier, which may be too easy, the precursor alone first goes on depositing at 150 °C in rev-vdW-DF2. Only bare C atoms and chains become graphite, so any other fragments can jam the face, and delay that by over 100 K. In rev-vdW-DF2 at 175 to 400 °C a dose converts or removes nearly all of the main solid in the one layer within reach, so with a deeper reach it might go on. Near or below the simulated amounts of Cl*, N* and Si*, DFT's layers rebuild the face or react, so their saturation is unsure, and a real face may go on reacting.", "rev-vdW-DF2": 0.0, "r²SCAN+rVV10": 0.0, "optB88-vdW": 0.0, "RPBE": 0.0}], "agreement": {"margin": 25.0, "all methods but RPBE": {"on_each_member's_sign": {"agree": 0, "disagree": 0, "too_close_to_tell": 12}, "on_each_pair's_order": {"agree": 0, "disagree": 0, "too_close_to_tell": 66}}, "all methods": {"on_each_member's_sign": {"agree": 0, "disagree": 0, "too_close_to_tell": 12}, "on_each_pair's_order": {"agree": 0, "disagree": 0, "too_close_to_tell": 66}}, "r²SCAN+rVV10 against rev-vdW-DF2": {"on_each_member's_sign": {"agree": 0, "disagree": 0, "too_close_to_tell": 12}, "on_each_pair's_order": {"agree": 0, "disagree": 0, "too_close_to_tell": 66}, "mean_difference": 0.0, "mean_absolute_difference_as_percent_of_the_mean_size": null, "mean_absolute_difference_in_changes_between_members_as_percent_of_their_mean_size": null}, "optB88-vdW against rev-vdW-DF2": {"on_each_member's_sign": {"agree": 0, "disagree": 0, "too_close_to_tell": 12}, "on_each_pair's_order": {"agree": 0, "disagree": 0, "too_close_to_tell": 66}, "mean_difference": 0.0, "mean_absolute_difference_as_percent_of_the_mean_size": null, "mean_absolute_difference_in_changes_between_members_as_percent_of_their_mean_size": null}, "RPBE against rev-vdW-DF2": {"on_each_member's_sign": {"agree": 0, "disagree": 0, "too_close_to_tell": 12}, "on_each_pair's_order": {"agree": 0, "disagree": 0, "too_close_to_tell": 66}, "mean_difference": 0.0, "mean_absolute_difference_as_percent_of_the_mean_size": null, "mean_absolute_difference_in_changes_between_members_as_percent_of_their_mean_size": null}}}]}